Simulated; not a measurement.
{"formula": "Cs2TiSb2", "space_group": "Ibam", "property": "Bader charges", "method": {"name": "r²SCAN+rVV10, with Bader's analysis of the density", "program": "our DFT code", "known_error": "In our tests on over 100 crystals, our DFT code's and VASP's mean charges of an element differed by 0.01 e in the median, and by about 0.3 e at most, in perchlorates, where our DFT code's match a calculation with all the electrons."}, "notes": ["A Bader charge is not an oxidation state: in a salt it's usually smaller, and in an alloy it also counts how the atoms share the space.", "Our own script averages the atoms' charges, and gives any maximum of the density on a bond between two like atoms of a non-metal or metalloid to those atoms.", "The values leave out spin–orbit coupling."], "caution": "The crystal's structure or ground state is in some doubt; see the notes after the results.", "structure": {"cell": {"a": 8.076, "b": 15.358, "c": 7.048}, "sites": [["Cs", "8j", 0.1522, 0.3492, 0], ["Ti", "4a", 0, 0, 0.25], ["Sb", "8j", 0.1717, 0.0962, 0]], "relaxed_in": "r²SCAN+rVV10", "starting_structure": "a guess, made by putting other elements into a known structure and scaling its cell"}, "values": {"mean_charges_e": {"Cs": 0.73, "Ti": 1.34, "Sb": -1.4}, "mean_basin_volumes_Å3": {"Cs": 43.8, "Ti": 13.7, "Sb": 57.9}}, "ground_state": {"method": "r²SCAN+rVV10", "program": "our DFT code", "energy_above_hull_meV_per_atom": 1, "magnetic_order": "none"}, "notes_on_the_results": {"notes": ["The remaining notes are on the crystal's structure and ground state.", "In r²SCAN+rVV10, a gap as narrow as this crystal's is often half the real one, or less."]}, "run_times": {"this_property": ["Our DFT code, r²SCAN+rVV10 single point with Bader charges (10 atoms, 96 k-points): 1.7 min on 4 vCPUs (Intel Xeon)."]}}